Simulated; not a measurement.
{"property": "nucleation of a metal on a surface: a small cluster, flat against heaped", "metal": "Ru", "atoms": 6, "substrate": "α-cristobalite SiO₂(101) with 2.4 OSiMe₃ and 2.4 OH per nm²", "series": ["Ru clusters on α-cristobalite SiO₂(101) with 2.4 OSiMe₃ and 2.4 OH per nm², by the number of atoms", "Clusters of 6 atoms on α-cristobalite SiO₂(101) with 2.4 OSiMe₃ and 2.4 OH per nm², by the metal", "Clusters of 6 Ru atoms, by the substrate"], "slab": "The slab was cut from the bulk crystal, with two sheets of tetrahedra. Its lowest layers are held at the bulk's places, and their cut bonds are capped with H. Its top was annealed with the learned potential PET-MAD-S 1.6, and r²SCAN+rVV10 then chose among several forms. SiMe₃ took the place of H in half of the silanols. Its cell has 160 atoms. The groups are crowded, and this is one of several ways to place them.", "method": "Plane-wave PAW DFT, with a dipole correction, a 2×2 k-mesh and 0.03 eV of Gaussian smearing, from which the energies are extrapolated to none. r²SCAN+rVV10 (cutoff 570 eV) chose the structures. PBEsol (510 eV) and rev-vdW-DF2 (510 eV) relaxed those again wherever they give a value, with no wider search. All are on r²SCAN+rVV10's lattice. HSE06+D3(BJ) (510 eV) gives single points on r²SCAN+rVV10's structures. In the DFT code each final energy had a search for lower electronic states with collinear spins, which doesn't try every magnetic order. There is no spin–orbit, zero-point or thermal term, and no vibrations were calculated. The free atom is in each method's lowest state, which needn't be the real atom's.", "search": "The learned potentials PET-MAD-S v1.6.0 and PET-OMat-S v1.0.0 (with D3) and a third one relaxed 602 random, grown and altered starts, and any that split or came within 4.3 Å of its periodic image was dropped. r²SCAN+rVV10 at 450 eV on a 1×1 k-mesh shifted off Γ began to relax 12 of their low structures, and went on with 5, of which 2 had the full settings. A potential also chose some of the relaxations' steps, but every structure here ends on DFT's own forces (at most 0.06 eV/Å, or 0.08 in the other relaxed methods).", "definitions": "A cluster is heaped if an atom sits on top of others, or stands over 1.2 Å above one and clearly further from the slab, so an upright one counts. Any other is called flat, and can be tilted, puckered or even three-dimensional. Either may be a saddle. One under which a bond of the slab has parted counts apart, as reacted. Reactions, alloying and defects weren't searched for. But for their difference, the energies are of the lower of flat and heaped, and a positive binding is a gain.", "known_errors": "This method missed our own marks against measurements. In r²SCAN+rVV10, dimers' binding on metals had a median error of 47% (0.09 eV; always guessing the measured median gives 34%), too strong in 6 of 14, with the right sign in 10 of 11 changes over 0.1 eV. Lone atoms' binding, nearly all on metals, had a median error of 26% (0.53 eV; always guessing the measured median gives 15%), too strong in 21 of 26, with the right sign in 48 of 62 changes over 0.1 eV. Whether the flat cluster of six is the lower gave the observed wetting in 50 of 59 pairs, and wrongly said 'wets' in 9 and 'does not wet' in 0, while guessing that metals alone are wetted gets 50. No nitride, silica or passivated face was among these. A search of twice the effort from another seed, on 25 random pairs of this sort, ended over 0.1 eV lower for 8 of 129 structures and as much higher for 1 (by at most 1.2 eV, or 11% of that one's binding against free atoms). It found 6 forms that the first hadn't, and missed 3. With a denser mesh (and a metal one layer thicker) or a wider sheet, the binding per atom of 12 clusters of four against free atoms moved by at most 0.09 eV (2%). Heaped less flat moved by at most 0.11 eV (10% of its mean size), but for one case whose new search missed the lowest heap, by 2.0 eV.", "doubts": ["Some of these results are doubtful; see the notes after them."], "energies_eV": {"binding per atom, against lone adatoms": {"r²SCAN+rVV10": 2.69, "PBEsol": 2.85, "rev-vdW-DF2": 3.07, "HSE06+D3(BJ)": 2.21}, "binding of the last atom, against a lone adatom": {"r²SCAN+rVV10": 3.89, "PBEsol": 3.31, "rev-vdW-DF2": 4.04}, "energy per atom over the bulk metal": {"r²SCAN+rVV10": 3.07, "PBEsol": 3.19, "rev-vdW-DF2": 3.03}, "binding per atom, against free atoms": {"r²SCAN+rVV10": 3.6, "PBEsol": 4.57, "rev-vdW-DF2": 4.13, "HSE06+D3(BJ)": 2.95}, "binding against two clusters, of 4 and 2 atoms": {"r²SCAN+rVV10": 4.97, "PBEsol": 5.79, "rev-vdW-DF2": 5.46, "HSE06+D3(BJ)": 4.2}, "binding against two clusters, of 3 and 3 atoms": {"r²SCAN+rVV10": 4.8, "PBEsol": 6.35, "rev-vdW-DF2": 5.95}}, "agreement_on_the_sign": {"binding per atom, against lone adatoms": "all 4 methods agree"}, "forms_not_found": {"flat": "Of the flat structures that r²SCAN+rVV10 followed, 2 became heaped."}, "structures_in_r²SCAN+rVV10": {"surface_cell_ang": [[12.86, 0.0], [-2.05, 12.69]], "heaped": {"shape": "three-dimensional", "raised_atoms": 3, "distances_between_neighbours_ang": [2.23, 2.23, 2.25, 2.33, 2.36, 2.39, 2.4, 2.4, 2.41, 3.24, 3.25, 3.26, 3.27, 3.28, 3.29], "each_atom's_nearest_in_the_slab_ang": ["H 2.02, C 2.59", "H 2.77", "H 2.27, O 2.32", "H 2.75", "H 2.26, O 2.48", "O 2.27"], "heights_over_the_clean_slab's_highest_atom_but_H_ang": [0.34, 0.61, -1.6, 0.53, -1.89, -1.68], "largest_move_of_a_slab_atom_but_H_ang": 0.86, "bader_charge_e": 0.17, "atoms'_Hirshfeld_moments_muB": [0.7, 1.8, 0.2, 1.0, 0.0, 0.0], "moment_of_the_cell_muB": 4.0, "highest_filled_and_lowest_empty_level_on_the_mesh_from_the_vacuum_eV": [-3.12, -2.43], "binding_within_the_cluster_lifted_off_and_frozen_eV": 19.1, "binding_of_that_frozen_cluster_to_the_slab_eV": 2.52, "distance_to_its_periodic_image_ang": 10.4, "atoms_from_its_middle_ang": ["Ru -0.74 -1.30 0.95", "Ru -0.73 1.08 1.22", "Ru -0.61 1.36 -0.98", "Ru 1.33 -0.17 1.15", "Ru -0.64 -1.04 -1.27", "Ru 1.40 0.08 -1.07"], "nearest_slab_atoms_ang": ["H -2.68 -1.86 1.12", "H -0.13 -3.13 -0.58", "O 2.94 -0.34 -2.68", "H 0.23 3.29 -0.15", "O -1.13 2.76 -2.75", "H -1.75 -3.45 0.87", "O -1.22 -1.55 -3.63", "C -2.73 -2.96 0.88", "H 0.59 -3.32 -2.19", "H 2.71 2.18 0.78", "H 3.84 -0.14 -2.38", "C -0.02 -3.83 -1.43", "H -1.40 3.67 -2.58", "O -2.89 -2.77 -2.05", "H -0.99 -4.08 -1.85", "C 0.63 4.31 -0.32", "H 4.44 0.56 0.25", "O -0.19 0.84 -4.25", "Si -2.59 -2.45 -3.59", "H -3.29 -3.39 1.73"]}}, "states_in_HSE06+D3(BJ)": {"heaped": {"moment_of_the_cell_muB": 4.0, "highest_filled_and_lowest_empty_level_on_the_mesh_from_the_vacuum_eV": [-3.3, -2.04]}, "clean slab": {"band_edges_from_the_vacuum_on_a_2x2_mesh_through_Gamma_eV": [-7.51, -0.78]}}, "lone_adatom": {"binding_against_the_free_atom_eV": {"r²SCAN+rVV10": 0.92, "PBEsol": 1.72, "rev-vdW-DF2": 1.07, "HSE06+D3(BJ)": 0.74}, "in_r²SCAN+rVV10": {"each_atom's_nearest_in_the_slab_ang": ["H 1.81, H 1.85, C 2.31, C 2.32, C 2.64"], "heights_over_the_clean_slab's_highest_atom_but_H_ang": [-0.41], "largest_move_of_a_slab_atom_but_H_ang": 0.31, "bader_charge_e": 0.15, "atoms'_Hirshfeld_moments_muB": [1.8], "moment_of_the_cell_muB": 2.0, "highest_filled_and_lowest_empty_level_on_the_mesh_from_the_vacuum_eV": [-3.65, -2.27]}}, "free_atom's_unpaired_electrons": {"r²SCAN+rVV10": 4.0, "PBEsol": 4.0, "rev-vdW-DF2": 4.0, "HSE06+D3(BJ)": 4.0}, "bulk_metal_cohesive_energy_eV": {"r²SCAN+rVV10": 6.67, "PBEsol": 7.77, "rev-vdW-DF2": 7.16}, "clean_slab_in_r²SCAN+rVV10": {"band_edges_from_the_vacuum_on_a_2x2_mesh_through_Gamma_eV": [-6.86, -0.93]}, "other_runs": "Those of the lone adatom, the clean slab and the other references are in this pair's record of two atoms, and each smaller cluster's in its own.", "notes_on_the_results": {"doubts": ["Under the heaped cluster of 5, a slab atom over 4.5 Å away moved by 1.0 Å, so its energy may include a change of the surface itself.", "An atom of the heaped cluster of 5 lies 0.7 Å below the slab's highest atom but H, and so in the surface or a hollow of it.", "Under the heaped cluster, a slab atom over 4.5 Å away moved by 0.7 Å, so its energy may include a change of the surface itself.", "An atom of the heaped cluster lies 1.9 Å below the slab's highest atom but H, and so in the surface or a hollow of it.", "With 1, 2, 3 and 5 Ru a reacted structure lies lower in r²SCAN+rVV10, so the intact ones that the energies use are only metastable.", "The program questioned the state or energy of the heaped cluster in HSE06+D3(BJ) (unfinished_search)."]}, "run_times": ["relaxations with a learned potential, and not DFT, 4 runs (166 atoms): 1 to 43 s each on one shared H100.", "search for a cluster's structures on the learned potential PET-MAD-S v1.6.0 (166 atoms): 3,074 s on 8 vCPUs (Intel Xeon).", "search for a cluster's structures on the learned potential PET-OMat-S v1.0.0 (166 atoms): 2,382 s on 8 vCPUs (Intel Xeon).", "r²SCAN+rVV10 points of a first look at a cluster (first steps chosen on PET-MAD-S v1.6.0, corrected to them), in the DFT code, 3 runs (166 atoms): 553 to 1,105 s each on 8 vCPUs (AMD EPYC, Intel Xeon).", "r²SCAN+rVV10 points of a first look at a cluster (first steps chosen on PET-OMat-S v1.0.0, corrected to them), in the DFT code, 3 runs (166 atoms): 920 to 1,520 s each on 8 vCPUs (Intel Xeon).", "r²SCAN+rVV10 points of a first look at a cluster, in the DFT code, 5 runs (166 atoms): 475 to 2,485 s each on 8 vCPUs (AMD EPYC, AMD EPYC 9755, Intel Xeon).", "r²SCAN+rVV10 points of a first look at a cluster (first steps chosen on PET-OMat-S v1.0.0, corrected to them), in the DFT code (166 atoms): 404 s on 16 vCPUs (Intel Xeon 6975P-C).", "r²SCAN+rVV10 points that relax a cluster (first steps chosen on PET-OMat-S v1.0.0, corrected to them), in the DFT code, 2 runs (166 atoms): 632 to 1,410 s each on 8 vCPUs (AMD EPYC, AMD EPYC 9755).", "r²SCAN+rVV10 points that relax a cluster (first steps chosen on PET-MAD-S v1.6.0, corrected to them), in the DFT code (166 atoms): 765 s on 8 vCPUs (AMD EPYC).", "r²SCAN+rVV10 points that relax a cluster, in the DFT code, 2 runs (166 atoms): 477 to 1,083 s each on 8 vCPUs (AMD EPYC, Intel Xeon).", "r²SCAN+rVV10 points that relax a cluster, with the search for lower states (first steps chosen on PET-MAD-S v1.6.0, corrected to them), in the DFT code (166 atoms): 2,865 s on 16 vCPUs (Intel Xeon).", "r²SCAN+rVV10 points that relax a cluster, with the search for lower states, in the DFT code (166 atoms): 953 s on 16 vCPUs (AMD EPYC).", "PBEsol points that relax a cluster, with the search for lower states (first steps chosen on PET-MAD-S v1.6.0, corrected to them), in the DFT code (166 atoms): 1,566 s on 16 vCPUs (Intel Xeon).", "rev-vdW-DF2 points that relax a cluster, with the search for lower states (first steps chosen on PET-MAD-S v1.6.0, corrected to them), in the DFT code (166 atoms): 614 s on 16 vCPUs (AMD EPYC).", "HSE06+D3(BJ) single point, with no result as it passed its time limit: 28,804 s on 32 vCPUs (Intel Xeon).", "HSE06+D3(BJ) single point of a cluster on its slab, with the search for lower states, in the DFT code (166 atoms): 751 s on one H100.", "r²SCAN+rVV10 single points of a cluster lifted off its slab, with the search for lower states, in the DFT code (6 atoms): 1,185 s on 8 vCPUs (AMD EPYC 9755)."]}